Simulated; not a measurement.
{"capacitor": "A film of polar (Pca2₁) HfO₂ (111), 6 cation planes thick, at the polar bulk's lattice, between Ru(0001) electrodes, polarised upwards, with one O vacancy just above cation plane 1 (by its place in the cubic fluorite), on a site that is fourfold in the bulk", "model": "It's a periodic stack at 0 K, which starts as one domain with abrupt, coherent interfaces, though the search may move their outermost anions. One slab of the electrode joins the film's top to the next image's bottom, which shorts the capacitor. The cell's area is 44.9 Å², each plane has 4 of the film's cations, and the electrodes are strained onto it. Unless a change is named, the film starts stoichiometric, with each face ending in a whole plane of O, one for each outermost cation. Its polar axis is at about 55° to its normal. Polarisation is counted from the cubic fluorite's, with every O kept between its two planes of cations.", "method": "Plane-wave PAW DFT in VASP 6.6.1 at 520 eV, with 4 irreducible k-points, Gaussian smearing of 0.15 eV and no spin. For each face the learned potential PET-MAD proposed structures, from a basin-hopping search of the registry and the outermost atoms' places, at one orientation of the electrode. Where it found several low ones, they were ranked by three DFT steps each, in a film of 4 cation planes whose middle was held as in the bulk. The whole stack's atoms and its third cell vector were then relaxed in r²SCAN+rVV10, with PET-MAD proposing the steps. Every other method is a single point on that structure. In that relaxed stack PET-MAD tried 2 anions to take. After three DFT steps its best starts had 0.00 eV and 0.09 eV (from the unrelaxed site) over the one that was relaxed in r²SCAN+rVV10, as a neutral cell. The defect repeats every 45 Å² (2.2×10¹⁴ cm⁻²), with its nearest image 7.1 Å away. A defect can trade electrons with the electrodes, and a charged one is then a sheet of charge, which can cost more than a dilute one would. The O goes to O₂ at 0 K, with no zero-point energy or correction of the molecule's binding. Where atoms took each other's sites, the defect is given where it ended. The emptied site is carried with the cation planes beside it. The bands' shifts are those of the electrostatic potential at the cations. A barrier is the distance from the Fermi level to the film's band edge, extrapolated to its outermost cations along the straight line of the electrostatic potential at its middle's atoms, whose slope is the field. In a polar (001) fluorite that line is fitted with a tail from each face, which falls to 31% a plane, so its field is the one that the middle would have without the faces' distortions. r²SCAN+rVV10's edges are those of a crystal that repeats the film's middle, on a Γ-centred mesh and without spin–orbit coupling. A layer's offset is null where it lacks a fifth or more of the bulk's anions.", "known_errors": "These energies have no measured values to be checked against. Faces of nearly the same energy can have very different barriers, and the search can miss a lower one. Between HfO₂, Hf₀.₅Zr₀.₅O₂ and ZrO₂ on one electrode, beyond the usual shift between those films, 30% of the barriers differed by over 0.25 eV (14% of their mean), and the worst by 2.5 eV, which can reverse the change on switching. So such a difference may come from the face that was found, and not from the film or electrode.", "numerical_checks": "The relaxation took 4 DFT points, and left a largest force of 0.029 eV/Å. A single point with spin ended with no moment over 0.05 µB.", "doubts": ["Some of these results are doubtful; see the notes after them."], "the_film's_bulk": {"lattice": "stress-free", "atoms_in_its_cell": 12, "that_cell's_r²SCAN+rVV10_edges_A": [5.221, 5.012, 5.035], "angles_deg": [90.0, 90.0, 90.0], "gaps_eV": {"r²SCAN+rVV10": 4.95, "PBEsol": 4.36, "LDA": 4.28, "RPBE": 4.54, "TASK": 5.82, "HSE06": 6.12}, "the_polar_phase's_r²SCAN+rVV10_polarisation_across_the_film_uC_per_cm2": 32.0, "its_PBEsol_optical_permittivity": 5.09}, "the_electrodes": {"crystal": "hcp Ru", "face": "Ru(0001)", "r²SCAN+rVV10_bulk_a_b_c_A": [2.699, 2.699, 4.255], "principal_strains_to_fit_the_film_percent": [2.1, -0.5], "atomic_planes": 6, "atoms_in_its_first_plane": {"Ru": 7}}, "energy_to_make_it_eV": {"r²SCAN+rVV10": 5.12, "PBEsol": 4.64, "LDA": 5.08, "RPBE": 4.16, "the_methods_agree_in_sign": "yes", "PBEsol_on_a_finer_k-mesh": 4.63}, "without_the_defect": {"outcome": "It stays polar, with 108% of the bulk's polarisation across its middle.", "r²SCAN+rVV10_barriers_at_the_bottom_and_top_eV": {"for_electrons": [2.12, 2.32], "for_holes": [2.83, 2.62]}, "r²SCAN+rVV10_upward_field_MV_per_cm": 1.4}, "r²SCAN+rVV10_surroundings": {"the_emptied_site": {"height_above_the_bottom_cation_plane_A": 1.04, "its_nearest_atoms_before_A": "Hf 2.08; Hf 2.10; Hf 2.21; Hf 2.30; O 2.46; O 2.55; O 2.58; O 2.58", "and_after_A": "O 1.93; O 1.96; Hf 2.24; Hf 2.29; O 2.33; Hf 2.38; O 2.51; O 2.55"}, "electrons_that_the_electrode's_own_atoms_gain_at_the_bottom_and_top_by_Bader": [0.83, 0.02], "cation_planes_from_the_bottom": {"height_A": [0.0, 3.08, 6.01, 8.95, 11.89, 14.8], "cations'_offset_above_their_layer's_anions_A": [-0.15, 0.19, 0.18, 0.19, 0.18, 0.24], "that_offset_in_the_bulk_A": [0.17, 0.17, 0.17, 0.17, 0.17, 0.17], "states_at_the_Fermi_level_per_eV_and_cation": [0.13, 0.0063, 0.0004, 0.00036, 0.0069, 0.14], "cations'_mean_Bader_charge_e": [2.48, 2.65, 2.66, 2.66, 2.66, 2.51], "that_offset_without_the_defect_A": [0.16, 0.18, 0.18, 0.18, 0.18, 0.23], "the_defect's_shift_of_the_bands_against_the_Fermi_level_eV": [0.27, -0.21, -0.13, -0.06, -0.02, 0.0]}}, "r²SCAN+rVV10_structure": {"formula": "O47Hf24Ru42", "cell_A": [[-3.471, 6.199, 0.0], [-7.237, 0.0, 0.0], [1.243, -1.153, 30.753]], "only_these_atoms_are_printed": "those within 4.5 Å of the defect", "the_emptied_site_x_y_z_A": [-8.89, 5.43, 1.04], "atoms_x_y_z_A": "Ru -6.42 0.23 -2.80; Ru -7.91 4.64 -2.67; Ru -3.30 3.75 -2.64; O -1.38 1.40 -0.62; O -8.00 4.80 -0.55; O -3.23 4.17 -0.45; O -5.40 5.15 -0.35; Hf -3.46 0.28 -0.22; Hf -10.69 6.19 -0.17; O -5.45 0.95 0.12; Hf -5.06 3.09 0.12; Hf -8.78 3.18 0.26; O -3.32 2.09 0.79; O -6.89 2.92 1.07; O -0.46 0.33 1.82; O -4.61 3.72 2.14; O -3.30 0.02 2.23; O -9.03 3.49 2.33; Hf -3.45 2.10 2.90; Hf -7.14 2.15 2.98; O -5.37 1.19 3.00; Hf -5.06 5.38 3.19; Hf -8.50 5.36 3.25; O -6.84 4.12 3.67; O -3.13 5.13 4.04; O -7.97 5.85 5.12"}, "notes_on_the_results": {"doubts": ["The polar offset reversed at cation plane 1, so the energy includes that change in the film itself."]}, "run_times": ["r²SCAN+rVV10 relaxation of the film's bulk crystal in VASP (12 atoms): 676 s on 32 vCPUs (AMD EPYC).", "r²SCAN+rVV10, PBEsol, LDA, RPBE, TASK band edges of the film's bulk crystal in VASP (12 atoms): 71 s on 32 vCPUs (AMD EPYC).", "HSE06 band edges of the film's bulk crystal in VASP (12 atoms): 1,942 s on 32 vCPUs (AMD EPYC).", "r²SCAN+rVV10 Berry phases and PBEsol optical permittivity of the film's bulk crystal in VASP (12 atoms): 841 s on 32 vCPUs (AMD EPYC).", "r²SCAN+rVV10 relaxation of an electrode's bulk crystal in VASP (2 atoms): 217 s on 16 vCPUs (AMD EPYC).", "r²SCAN+rVV10 relaxation and single points of a molecule in VASP (2 atoms): 313 s on 16 vCPUs (AMD EPYC).", "search for an interface's structure with the learned potential PET-MAD, 2 runs (78 atoms): 423 to 440 s each on 32 vCPUs (AMD EPYC).", "first relaxation of a capacitor with the learned potential PET-MAD, 5 runs (90 to 114 atoms): 12 to 22 s each on 8 vCPUs (AMD EPYC, Intel Xeon).", "r²SCAN+rVV10 relaxation of a capacitor in VASP, with steps from PET-MAD, 8 runs (90 to 114 atoms): 1,089 to 2,894 s each on 32 vCPUs (AMD EPYC, Intel Xeon).", "search for a defect's site with the learned potential PET-MAD (114 atoms): 121 s on 32 vCPUs (Intel Xeon).", "r²SCAN+rVV10 single point of a capacitor in VASP, with Bader charges by critic2, 2 runs (113 to 114 atoms): 981 to 1,407 s each on 32 vCPUs (AMD EPYC, Intel Xeon).", "PBEsol, LDA, RPBE single points of a capacitor in VASP, 2 runs (113 to 114 atoms): 890 to 1,487 s each on 32 vCPUs (AMD EPYC).", "PBEsol single point of a capacitor in VASP, 2 runs (113 to 114 atoms): 894 to 1,226 s each on 32 vCPUs (AMD EPYC).", "r²SCAN+rVV10 single point of a capacitor with spin in VASP, 2 runs (113 to 114 atoms): 2,853 to 3,579 s each on 32 vCPUs (AMD EPYC, Intel Xeon).", "TASK single point of a capacitor in VASP (114 atoms): 1,049 s on 32 vCPUs (AMD EPYC).", "r²SCAN+rVV10 band edges and Berry phase of a crystal that repeats the film's middle in VASP (12 atoms): 80 s on 32 vCPUs (Intel Xeon)."]}